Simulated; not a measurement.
{"series": "Pt clusters on Ag(111)", "what_changes": "the number of atoms", "about": "These values are gathered from the members' own records, and the series may have further members that aren't given here. A pair of members is compared in the methods that have both. The methods disagree on it if two put it in opposite orders, each by more than any stated margin, and it's otherwise too close to tell if one is within that margin. Signs are counted likewise. A percentage is null where the mean size is within the margin. Agreement between methods doesn't show that they're right.", "quantities": [{"quantity": "heaped less flat, for the whole cluster (positive if flat is lower), in eV", "methods_and_checks": ["Slab DFT in our DFT code, on the lowest flat and heaped clusters that a search with learned potentials and DFT found. Each semilocal method relaxed those, and any hybrid's or VASP's values are single points. A positive binding is a gain. One that breaks or much stretches a bond of the slab counts as reacted, and is used only where no other was found, or where most clusters react. A cluster is heaped if an atom sits on top of others, or stands over 1.2 Å above one and clearly further from the slab, so an upright one counts. Any other is called flat, and can be tilted, puckered or even three-dimensional. Either may be a saddle. This method missed our own marks against measurements. In r²SCAN+rVV10, dimers' binding on metals had a median error of 47% (0.09 eV; always guessing the measured median gives 34%), too strong in 6 of 14, with the right sign in 10 of 11 changes over 0.1 eV. Lone atoms' binding, nearly all on metals, had a median error of 26% (0.53 eV; always guessing the measured median gives 15%), too strong in 21 of 26, with the right sign in 48 of 62 changes over 0.1 eV. Whether the flat cluster of six is the lower gave the observed wetting in 50 of 59 pairs, and wrongly said 'wets' in 9 and 'does not wet' in 0, while guessing that metals alone are wetted gets 50. No nitride, silica or passivated face was among these. The search can miss a form's lowest cluster, and the slab, its mesh or a sheet's cell can be too small. A search of twice the effort from another seed, on 25 random pairs whose surface mostly stays intact, ended over 0.1 eV lower for 8 of 129 structures and as much higher for 1 (by at most 1.2 eV, or 11% of that one's binding against free atoms). It found 6 forms that the first hadn't, and missed 3. With a denser mesh (and a metal one layer thicker) or a wider sheet, the binding per atom of 12 clusters of four against free atoms moved by at most 0.09 eV (2%). Heaped less flat moved by at most 0.11 eV (10% of its mean size), but for one case whose new search missed the lowest heap, by 2.0 eV."], "members": [{"member": "2 atoms", "note": "Its own record lists doubts.", "r²SCAN+rVV10": 2.19, "RPBE": 1.54, "PBEsol": 2.08}, {"member": "3 atoms", "note": "Its own record lists doubts.", "r²SCAN+rVV10": 1.38, "RPBE": 0.96, "PBEsol": 1.26}, {"member": "4 atoms", "note": "Its own record lists doubts.", "r²SCAN+rVV10": 1.0, "RPBE": 0.73, "PBEsol": 0.87}, {"member": "5 atoms", "note": "A reacted structure lies 0.6 eV lower in r²SCAN+rVV10. Its own record lists doubts.", "r²SCAN+rVV10": 0.98, "RPBE": 0.78, "PBEsol": 0.85}, {"member": "6 atoms", "note": "Its own record lists doubts.", "r²SCAN+rVV10": 1.28, "RPBE": 1.02, "PBEsol": 1.15}], "agreement": {"margin": 0.05, "all methods": {"on_each_member's_sign": {"agree": 5, "disagree": 0}, "on_each_pair's_order": {"agree": 8, "disagree": 1, "too_close_to_tell": 1}}, "RPBE against r²SCAN+rVV10": {"on_each_member's_sign": {"agree": 5, "disagree": 0}, "on_each_pair's_order": {"agree": 8, "disagree": 1, "too_close_to_tell": 1}, "mean_difference": -0.36, "mean_absolute_difference_as_percent_of_the_mean_size": 26.4, "mean_absolute_difference_in_changes_between_members_as_percent_of_their_mean_size": 37.9}, "PBEsol against r²SCAN+rVV10": {"on_each_member's_sign": {"agree": 5, "disagree": 0}, "on_each_pair's_order": {"agree": 9, "disagree": 0, "too_close_to_tell": 1}, "mean_difference": -0.124, "mean_absolute_difference_as_percent_of_the_mean_size": 9.1, "mean_absolute_difference_in_changes_between_members_as_percent_of_their_mean_size": 1.8}}}, {"quantity": "binding of the last atom, against a lone adatom, in eV", "methods_and_checks": ["Slab DFT in our DFT code, on the lowest flat and heaped clusters that a search with learned potentials and DFT found. Each semilocal method relaxed those, and any hybrid's or VASP's values are single points. A positive binding is a gain. One that breaks or much stretches a bond of the slab counts as reacted, and is used only where no other was found, or where most clusters react. A cluster is heaped if an atom sits on top of others, or stands over 1.2 Å above one and clearly further from the slab, so an upright one counts. Any other is called flat, and can be tilted, puckered or even three-dimensional. Either may be a saddle. This method missed our own marks against measurements. In r²SCAN+rVV10, dimers' binding on metals had a median error of 47% (0.09 eV; always guessing the measured median gives 34%), too strong in 6 of 14, with the right sign in 10 of 11 changes over 0.1 eV. Lone atoms' binding, nearly all on metals, had a median error of 26% (0.53 eV; always guessing the measured median gives 15%), too strong in 21 of 26, with the right sign in 48 of 62 changes over 0.1 eV. Whether the flat cluster of six is the lower gave the observed wetting in 50 of 59 pairs, and wrongly said 'wets' in 9 and 'does not wet' in 0, while guessing that metals alone are wetted gets 50. No nitride, silica or passivated face was among these. The search can miss a form's lowest cluster, and the slab, its mesh or a sheet's cell can be too small. A search of twice the effort from another seed, on 25 random pairs whose surface mostly stays intact, ended over 0.1 eV lower for 8 of 129 structures and as much higher for 1 (by at most 1.2 eV, or 11% of that one's binding against free atoms). It found 6 forms that the first hadn't, and missed 3. With a denser mesh (and a metal one layer thicker) or a wider sheet, the binding per atom of 12 clusters of four against free atoms moved by at most 0.09 eV (2%). Heaped less flat moved by at most 0.11 eV (10% of its mean size), but for one case whose new search missed the lowest heap, by 2.0 eV."], "members": [{"member": "2 atoms", "note": "Its own record lists doubts.", "r²SCAN+rVV10": 0.71, "RPBE": 0.54, "PBEsol": 0.72}, {"member": "3 atoms", "note": "Its own record lists doubts.", "r²SCAN+rVV10": 1.08, "RPBE": 0.9, "PBEsol": 1.11}, {"member": "4 atoms", "note": "Its own record lists doubts.", "r²SCAN+rVV10": 1.07, "RPBE": 0.79, "PBEsol": 1.12}, {"member": "5 atoms", "note": "A reacted structure lies 0.6 eV lower in r²SCAN+rVV10. Its own record lists doubts.", "r²SCAN+rVV10": 1.36, "RPBE": 1.07, "PBEsol": 1.42}, {"member": "6 atoms", "note": "Its own record lists doubts.", "r²SCAN+rVV10": 1.74, "RPBE": 1.45, "PBEsol": 1.81}], "agreement": {"margin": 0.05, "all methods": {"on_each_member's_sign": {"agree": 5, "disagree": 0}, "on_each_pair's_order": {"agree": 9, "disagree": 0, "too_close_to_tell": 1}}, "RPBE against r²SCAN+rVV10": {"on_each_member's_sign": {"agree": 5, "disagree": 0}, "on_each_pair's_order": {"agree": 9, "disagree": 0, "too_close_to_tell": 1}, "mean_difference": -0.242, "mean_absolute_difference_as_percent_of_the_mean_size": 20.3, "mean_absolute_difference_in_changes_between_members_as_percent_of_their_mean_size": 14.9}, "PBEsol against r²SCAN+rVV10": {"on_each_member's_sign": {"agree": 5, "disagree": 0}, "on_each_pair's_order": {"agree": 9, "disagree": 0, "too_close_to_tell": 1}, "mean_difference": 0.044, "mean_absolute_difference_as_percent_of_the_mean_size": 3.7, "mean_absolute_difference_in_changes_between_members_as_percent_of_their_mean_size": 6.4}}}, {"quantity": "energy per atom over the bulk metal, in eV", "methods_and_checks": ["Slab DFT in our DFT code, on the lowest flat and heaped clusters that a search with learned potentials and DFT found. Each semilocal method relaxed those, and any hybrid's or VASP's values are single points. A positive binding is a gain. One that breaks or much stretches a bond of the slab counts as reacted, and is used only where no other was found, or where most clusters react. A cluster is heaped if an atom sits on top of others, or stands over 1.2 Å above one and clearly further from the slab, so an upright one counts. Any other is called flat, and can be tilted, puckered or even three-dimensional. Either may be a saddle. This method missed our own marks against measurements. In r²SCAN+rVV10, dimers' binding on metals had a median error of 47% (0.09 eV; always guessing the measured median gives 34%), too strong in 6 of 14, with the right sign in 10 of 11 changes over 0.1 eV. Lone atoms' binding, nearly all on metals, had a median error of 26% (0.53 eV; always guessing the measured median gives 15%), too strong in 21 of 26, with the right sign in 48 of 62 changes over 0.1 eV. Whether the flat cluster of six is the lower gave the observed wetting in 50 of 59 pairs, and wrongly said 'wets' in 9 and 'does not wet' in 0, while guessing that metals alone are wetted gets 50. No nitride, silica or passivated face was among these. The search can miss a form's lowest cluster, and the slab, its mesh or a sheet's cell can be too small. A search of twice the effort from another seed, on 25 random pairs whose surface mostly stays intact, ended over 0.1 eV lower for 8 of 129 structures and as much higher for 1 (by at most 1.2 eV, or 11% of that one's binding against free atoms). It found 6 forms that the first hadn't, and missed 3. With a denser mesh (and a metal one layer thicker) or a wider sheet, the binding per atom of 12 clusters of four against free atoms moved by at most 0.09 eV (2%). Heaped less flat moved by at most 0.11 eV (10% of its mean size), but for one case whose new search missed the lowest heap, by 2.0 eV."], "members": [{"member": "2 atoms", "note": "Its own record lists doubts.", "r²SCAN+rVV10": 1.71, "RPBE": 1.37, "PBEsol": 1.81}, {"member": "3 atoms", "note": "Its own record lists doubts.", "r²SCAN+rVV10": 1.47, "RPBE": 1.16, "PBEsol": 1.56}, {"member": "4 atoms", "note": "Its own record lists doubts.", "r²SCAN+rVV10": 1.35, "RPBE": 1.08, "PBEsol": 1.43}, {"member": "5 atoms", "note": "A reacted structure lies 0.6 eV lower in r²SCAN+rVV10. Its own record lists doubts.", "r²SCAN+rVV10": 1.22, "RPBE": 0.98, "PBEsol": 1.29}, {"member": "6 atoms", "note": "Its own record lists doubts.", "r²SCAN+rVV10": 1.07, "RPBE": 0.85, "PBEsol": 1.14}], "agreement": {"margin": 0.04, "all methods": {"on_each_member's_sign": {"agree": 5, "disagree": 0}, "on_each_pair's_order": {"agree": 10, "disagree": 0}}, "RPBE against r²SCAN+rVV10": {"on_each_member's_sign": {"agree": 5, "disagree": 0}, "on_each_pair's_order": {"agree": 10, "disagree": 0}, "mean_difference": -0.276, "mean_absolute_difference_as_percent_of_the_mean_size": 20.2, "mean_absolute_difference_in_changes_between_members_as_percent_of_their_mean_size": 20.3}, "PBEsol against r²SCAN+rVV10": {"on_each_member's_sign": {"agree": 5, "disagree": 0}, "on_each_pair's_order": {"agree": 10, "disagree": 0}, "mean_difference": 0.082, "mean_absolute_difference_as_percent_of_the_mean_size": 6.0, "mean_absolute_difference_in_changes_between_members_as_percent_of_their_mean_size": 5.2}}}]}